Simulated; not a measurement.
{"material": "F-43m SiGe(110) on Pnnm RuAs₂(010)", "family": "junctions of semiconductors and insulators", "design": {"substrate": "RuAs2", "film": "SiGe", "fit": 1}, "method": "One abrupt interface between two stoichiometric slabs in vacuum, at 0 K, with the film strained to the substrate. Indices are on the axes of each space group's standard setting. Each crystal was relaxed beforehand in r²SCAN+rVV10 in VASP. The learned potential PET-MAD ranked its faces and endings, and with D3 chose the arrangement, and but for magnetic metals and some other magnets set the film's thinning and inner displacements and each slab's far face, which DFT holds as they are. r²SCAN+rVV10 in our DFT code (PAW, 480 eV, dipole correction) relaxed up to 6 Å on each side of the interface, and the same atoms of each slab alone, for up to three pairs of endings. The values are those of the pair with the highest work of separation less the cost of its two cuts, which is the potential's less what the bare slabs gain in DFT. Band edges are those of the unstrained bulk crystals in HSE06, plus any spin–orbit shift from r²SCAN in VASP, lined up by the atoms' potentials in each slab's middle, and followed to the interface along any field there.", "check_against_measurements": {"summary": "The valence offsets were compared with published measurements on 103 pairs, whatever face was measured, and the conduction offsets on 40, many of them derived from measured gaps. They were 0.91 and 0.93 eV off (root mean square). Half of the valence offsets were within 0.38 eV, but 19 missed by over 1 eV, and the worst by 3.9 eV. Sorted afterwards, those with a face that is said to be made neutral by a partly filled plane, or with a warning of a field, did no better than predicting no change, and those with a gap of over 6 eV were about 1.2 eV off. The work and the dipole are unchecked. About a fifth of the library was added after this comparison: most of its magnets, ordered alloys and semimetals, every crystal of over 24 atoms, and those with Pr, Nd or a noble gas.", "properties": {"valence offset": {"bar": "missed, with a mean error in a change of 0.92 eV, against a bar of 0.35 and 1.76 for predicting no change", "least_change_taken_as_resolved": "0.95 eV"}, "conduction offset": {"bar": "missed, with a mean error in a change of 0.70 eV, against a bar of 0.35 and 1.42 for predicting no change", "least_change_taken_as_resolved": "0.95 eV"}}}, "known_limit": "Our DFT code often warns that a k-mesh, which is shifted off Γ, lacks the crystal's symmetry. For 107 bulk crystals with that warning, the HSE06 gaps were within 0.1 eV of VASP's. Its effect on the slabs is untested.", "warnings": ["Nothing tests how far the two crystals would react in time, or whether this interface could be grown. Other faces, endings or oxygen contents can give very different values."], "caution": "Some of these results are doubtful; see the notes after them.", "substrate": {"formula": "RuAs2", "space_group": "Pnnm", "lattice_lengths_A": [5.427, 6.193, 2.992], "face": "(010)", "cells_in_the_ending": 1, "outer_planes_before_relaxing": "As, Ru at 0.8 Å, As at 1.7 Å", "on_the_relaxed_bare_face": "each element's outermost atom lies at a depth of 0.0 Å for As and 1.0 Å for Ru", "hse06_gap_eV": 1.0, "r2scan_rvv10_gap_without_spin_orbit_coupling_eV": 0.62, "spin_orbit_coupling_included": true, "bare_ionisation_energy_eV": 5.89, "bare_electron_affinity_eV": 4.89}, "film": {"formula": "SiGe", "space_group": "F-43m", "lattice_lengths_A": [5.53, 5.53, 5.53], "face": "(110)", "cells_in_the_ending": 1, "outer_planes_before_relaxing": "SiGe, SiGe at 2.0 Å", "on_the_relaxed_bare_face": "each element's outermost atom lies at a depth of 0.0 Å for Ge and 0.8 Å for Si", "note": "The lattice lengths are the unstrained crystal's, and the bare levels the strained film's.", "hse06_gap_eV": 1.01, "r2scan_rvv10_gap_without_spin_orbit_coupling_eV": 0.72, "spin_orbit_coupling_included": true, "bare_ionisation_energy_eV": 5.1, "bare_electron_affinity_eV": 4.09}, "fit": "3 cells of SiGe(110) on 4 of RuAs₂(010), with [001] along [100], in 64.9 Å² and 174 atoms; the film is strained by +2.0% and −1.9% in the plane and +0.4% along its normal", "values": {"valence_offset_eV": 0.87, "conduction_offset_eV": 0.88, "work_of_separation_J_per_m2": 2.27, "shortest_distance_across_A": 2.41, "interface_dipole_eV": 0.09, "alignment": "staggered (type II), with the lower conduction edge in RuAs₂ and the higher valence edge in SiGe"}, "standard_errors": {"valence_offset_eV": 0.2, "conduction_offset_eV": 0.2, "interface_dipole_eV": 0.2}, "definitions": {"valence_offset_eV": "The film's valence edge less the substrate's.", "conduction_offset_eV": "The film's conduction edge less the substrate's.", "work_of_separation_J_per_m2": "The energy to part the interface into two relaxed slabs, with the film still strained.", "shortest_distance_across_A": "The shortest distance between an atom of the substrate and one of the film.", "interface_dipole_eV": "How far joining raises the film's levels against the substrate's, from where a common vacuum level puts them.", "standard_errors": "Rough allowances for tied endings, a field in a slab, charge in r²SCAN's bands or a semimetal's gap on the k-mesh. They aren't statistical, and leave out the method's own error."}, "search": ["the learned potential PET-MAD, with D3's dispersion, relaxed 32 placings, and has a work of separation of 2.36 J/m² for this one", "RuAs₂ ends, before relaxing and in one cell of its face, in As, Ru at 0.8 Å, As at 1.7 Å", "SiGe ends, before relaxing and in one cell of its face, in SiGe, SiGe at 2.0 Å", "the far face of SiGe, away from the interface, is capped with hydrogen, which the count of atoms includes"], "other_endings": [], "bonding": "shortest distance across 2.41 Å (Si–Ru, the film's atom first); contacts within 1.17 times their covalent radii and 0.7 Å of both atoms' shortest: Si–Ru 6.2 per nm² at 2.41–2.80 Å, Ge–As 4.6 per nm² at 2.43–2.51 Å", "structure": {"cell_A": [[0.0, 5.427, 0.0], [-11.967, 0.0, 0.0], [0.0, 0.0, 61.44]], "symbols": "As Ru As As Ru As As Ru As As Ru As As Ru As As Ru As As Ru As As Ru As As Ru As As Ru As As Ru As As Ru As As Ru As As Ru As As Ru As As Ru As As Ru As As Ru As As Ru As As Ru As As Ru As As Ru As As Ru As As Ru As As Ru As As Ru As As Ru As As Ru As As Ru As As Ru As As Ru As As Ru As Ge Si Ge Si Ge Si Ge Si Ge Si Ge Si Ge Si Ge Si Ge Si Ge Si Ge Si Ge Si H H Ge Si Ge Si Ge Si Ge Si Ge Si Ge Si Ge Si Ge Si Ge Si Ge Si Ge Si Ge Si H H Ge Si Ge Si Ge Si Ge Si Ge Si Ge Si Ge Si Ge Si Ge Si Ge Si Ge Si Ge Si H H", "substrate_atoms": 96, "positions_from_the_learned_potential_A": [[-8.97, 4.52, 6.86], [-7.48, 2.79, 7.8], [-8.97, 0.96, 8.51], [-7.47, 3.65, 9.98], [-8.97, 0.01, 10.8], [-7.47, 1.77, 11.62], [-8.98, 4.5, 13.05], [-7.48, 2.71, 13.88], [-8.98, 0.93, 14.71], [-7.48, 3.64, 16.15], [-8.98, 0.0, 16.98], [-7.48, 1.79, 17.8], [-8.98, 4.5, 19.25], [-7.48, 2.71, 20.07], [-8.98, 0.93, 20.9], [-7.48, 3.64, 22.34], [-8.98, 0.0, 23.17], [-7.48, 1.79, 24.0], [-8.98, 4.51, 25.44], [-7.48, 2.75, 26.27], [-8.97, 0.94, 27.1], [-7.48, 3.74, 28.54], [-9.04, 0.09, 29.46], [-7.48, 1.85, 30.12], [-5.98, 4.52, 6.86], [-4.49, 2.79, 7.8], [-5.98, 0.96, 8.51], [-4.48, 3.65, 9.98], [-5.98, 0.01, 10.8], [-4.48, 1.77, 11.62], [-5.98, 4.5, 13.05], [-4.49, 2.71, 13.88], [-5.98, 0.93, 14.71], [-4.49, 3.64, 16.15], [-5.98, 0.0, 16.98], [-4.49, 1.79, 17.8], [-5.98, 4.5, 19.25], [-4.49, 2.71, 20.07], [-5.98, 0.93, 20.9], [-4.49, 3.64, 22.34], [-5.98, 0.0, 23.17], [-4.49, 1.79, 24.0], [-5.99, 4.51, 25.44], [-4.5, 2.72, 26.26], [-6.0, 0.94, 27.1], [-4.5, 3.71, 28.47], [-5.93, 0.09, 29.46], [-4.33, 1.85, 30.05], [-2.99, 4.52, 6.86], [-1.5, 2.79, 7.8], [-2.98, 0.96, 8.51], [-1.49, 3.65, 9.98], [-2.99, 0.01, 10.8], [-1.49, 1.77, 11.62], [-2.99, 4.5, 13.05], [-1.5, 2.71, 13.88], [-2.99, 0.93, 14.71], [-1.5, 3.64, 16.15], [-2.99, 0.0, 16.98], [-1.5, 1.79, 17.8], [-2.99, 4.5, 19.25], [-1.5, 2.71, 20.07], [-2.99, 0.93, 20.9], [-1.5, 3.64, 22.34], [-2.99, 0.0, 23.17], [-1.5, 1.79, 24.0], [-2.99, 4.48, 25.42], [-1.5, 2.69, 26.25], [-3.0, 0.9, 27.08], [-1.5, 3.63, 28.46], [-2.94, 5.42, 29.32], [-1.51, 1.81, 30.15], [-11.96, 4.52, 6.86], [-10.47, 2.79, 7.8], [-11.96, 0.96, 8.51], [-10.46, 3.65, 9.98], [-11.96, 0.01, 10.8], [-10.46, 1.77, 11.62], [0.0, 4.5, 13.05], [-10.47, 2.71, 13.88], [0.0, 0.93, 14.71], [-10.47, 3.64, 16.15], [0.0, 0.0, 16.98], [-10.47, 1.79, 17.8], [0.0, 4.5, 19.25], [-10.47, 2.71, 20.07], [0.0, 0.93, 20.9], [-10.47, 3.64, 22.34], [0.0, 0.0, 23.17], [-10.47, 1.79, 24.0], [-0.01, 4.49, 25.42], [-10.47, 2.73, 26.26], [-11.96, 0.91, 27.08], [-10.47, 3.71, 28.47], [-0.06, 5.42, 29.32], [-10.63, 1.85, 30.05], [-5.47, 0.54, 53.34], [-7.46, 1.86, 53.36], [-3.48, 3.24, 51.41], [-5.47, 4.58, 51.41], [-5.47, 0.53, 49.45], [-3.48, 1.87, 49.45], [-3.48, 3.24, 47.49], [-5.48, 4.59, 47.49], [-5.48, 0.53, 45.53], [-3.48, 1.87, 45.53], [-3.48, 3.24, 43.56], [-5.48, 4.59, 43.56], [-5.48, 0.53, 41.6], [-3.48, 1.87, 41.6], [-3.48, 3.24, 39.64], [-5.48, 4.59, 39.64], [-5.48, 0.53, 37.67], [-3.48, 1.87, 37.67], [-3.46, 3.24, 35.72], [-5.45, 4.6, 35.7], [-5.47, 0.53, 33.73], [-3.47, 1.89, 33.74], [-3.6, 3.39, 31.88], [-5.63, 4.68, 31.69], [-5.47, 5.06, 54.58], [-7.46, 2.76, 54.55], [-9.46, 0.54, 53.34], [-11.45, 1.86, 53.36], [-7.46, 3.24, 51.41], [-9.46, 4.58, 51.41], [-9.46, 0.53, 49.45], [-7.47, 1.87, 49.45], [-7.47, 3.24, 47.49], [-9.47, 4.59, 47.49], [-9.47, 0.53, 45.53], [-7.47, 1.87, 45.53], [-7.47, 3.24, 43.56], [-9.47, 4.59, 43.56], [-9.47, 0.53, 41.6], [-7.47, 1.87, 41.6], [-7.47, 3.24, 39.64], [-9.47, 4.59, 39.64], [-9.47, 0.53, 37.67], [-7.47, 1.87, 37.67], [-7.47, 3.28, 35.78], [-9.49, 4.59, 35.7], [-9.47, 0.53, 33.73], [-7.47, 1.81, 33.93], [-7.47, 3.24, 32.11], [-9.32, 4.68, 31.69], [-9.46, 5.06, 54.58], [-11.45, 2.76, 54.55], [-1.48, 0.54, 53.34], [-3.48, 1.86, 53.36], [-11.45, 3.24, 51.41], [-1.48, 4.58, 51.41], [-1.48, 0.53, 49.45], [-11.46, 1.87, 49.45], [-11.46, 3.24, 47.49], [-1.49, 4.59, 47.49], [-1.49, 0.53, 45.53], [-11.46, 1.87, 45.53], [-11.46, 3.24, 43.56], [-1.49, 4.59, 43.56], [-1.49, 0.53, 41.6], [-11.46, 1.87, 41.6], [-11.46, 3.24, 39.64], [-1.49, 4.59, 39.64], [-1.49, 0.53, 37.67], [-11.46, 1.87, 37.67], [-11.48, 3.24, 35.72], [-1.49, 4.63, 35.64], [-1.49, 0.54, 33.6], [-11.46, 1.88, 33.75], [-11.34, 3.37, 31.89], [-1.47, 4.71, 31.47], [-1.48, 5.06, 54.58], [-3.47, 2.76, 54.55]], "relaxed_positions_A": [[-8.97, 4.52, 6.86], [-7.48, 2.79, 7.8], [-8.97, 0.96, 8.51], [-7.47, 3.65, 9.98], [-8.97, 0.01, 10.8], [-7.47, 1.77, 11.62], [-8.98, 4.5, 13.05], [-7.48, 2.71, 13.88], [-8.98, 0.93, 14.71], [-7.48, 3.64, 16.15], [-8.98, 0.0, 16.98], [-7.48, 1.79, 17.8], [-8.98, 4.5, 19.25], [-7.48, 2.71, 20.07], [-8.98, 0.93, 20.9], [-7.48, 3.64, 22.34], [-8.98, 0.0, 23.17], [-7.48, 1.79, 24.0], [-8.97, 4.52, 25.45], [-7.48, 2.75, 26.27], [-8.97, 0.95, 27.11], [-7.48, 3.74, 28.56], [-9.04, 0.09, 29.47], [-7.48, 1.84, 30.14], [-5.98, 4.52, 6.86], [-4.49, 2.79, 7.8], [-5.98, 0.96, 8.51], [-4.48, 3.65, 9.98], [-5.98, 0.01, 10.8], [-4.48, 1.77, 11.62], [-5.98, 4.5, 13.05], [-4.49, 2.71, 13.88], [-5.98, 0.93, 14.71], [-4.49, 3.64, 16.15], [-5.98, 0.0, 16.98], [-4.49, 1.79, 17.8], [-5.98, 4.5, 19.25], [-4.49, 2.71, 20.07], [-5.98, 0.93, 20.9], [-4.49, 3.64, 22.34], [-5.98, 0.0, 23.17], [-4.49, 1.79, 24.0], [-5.99, 4.52, 25.45], [-4.51, 2.73, 26.26], [-6.0, 0.95, 27.11], [-4.49, 3.7, 28.49], [-5.92, 0.09, 29.46], [-4.32, 1.84, 30.06], [-2.99, 4.52, 6.86], [-1.5, 2.79, 7.8], [-2.98, 0.96, 8.51], [-1.49, 3.65, 9.98], [-2.99, 0.01, 10.8], [-1.49, 1.77, 11.62], [-2.99, 4.5, 13.05], [-1.5, 2.71, 13.88], [-2.99, 0.93, 14.71], [-1.5, 3.64, 16.15], [-2.99, 0.0, 16.98], [-1.5, 1.79, 17.8], [-2.99, 4.5, 19.25], [-1.5, 2.71, 20.07], [-2.99, 0.93, 20.9], [-1.5, 3.64, 22.34], [-2.99, 0.0, 23.17], [-1.5, 1.79, 24.0], [-2.98, 4.48, 25.42], [-1.5, 2.69, 26.25], [-3.0, 0.91, 27.07], [-1.5, 3.58, 28.5], [-2.93, 5.41, 29.28], [-1.5, 1.75, 30.24], [-11.96, 4.52, 6.86], [-10.47, 2.79, 7.8], [-11.96, 0.96, 8.51], [-10.46, 3.65, 9.98], [-11.96, 0.01, 10.8], [-10.46, 1.77, 11.62], [0.0, 4.5, 13.05], [-10.47, 2.71, 13.88], [0.0, 0.93, 14.71], [-10.47, 3.64, 16.15], [0.0, 0.0, 16.98], [-10.47, 1.79, 17.8], [0.0, 4.5, 19.25], [-10.47, 2.71, 20.07], [0.0, 0.93, 20.9], [-10.47, 3.64, 22.34], [0.0, 0.0, 23.17], [-10.47, 1.79, 24.0], [-0.01, 4.48, 25.42], [-10.45, 2.73, 26.26], [-11.96, 0.91, 27.07], [-10.48, 3.7, 28.49], [-0.08, 5.41, 29.29], [-10.64, 1.83, 30.06], [-5.46, 0.49, 53.39], [-7.46, 1.81, 53.4], [-3.47, 3.19, 51.45], [-5.47, 4.53, 51.45], [-5.47, 0.48, 49.49], [-3.47, 1.82, 49.49], [-3.48, 3.19, 47.53], [-5.47, 4.54, 47.53], [-5.47, 0.48, 45.57], [-3.48, 1.82, 45.57], [-3.48, 3.19, 43.61], [-5.47, 4.54, 43.61], [-5.47, 0.48, 41.64], [-3.48, 1.82, 41.64], [-3.48, 3.19, 39.68], [-5.47, 4.54, 39.68], [-5.47, 0.48, 37.72], [-3.48, 1.82, 37.72], [-3.46, 3.19, 35.76], [-5.45, 4.54, 35.74], [-5.48, 0.48, 33.76], [-3.48, 1.83, 33.8], [-3.62, 3.34, 31.94], [-5.62, 4.66, 31.7], [-5.46, 5.01, 54.62], [-7.45, 2.71, 54.59], [-9.45, 0.49, 53.39], [-11.45, 1.81, 53.4], [-7.46, 3.19, 51.45], [-9.45, 4.53, 51.45], [-9.46, 0.48, 49.49], [-7.46, 1.82, 49.49], [-7.47, 3.19, 47.53], [-9.46, 4.54, 47.53], [-9.46, 0.48, 45.57], [-7.47, 1.82, 45.57], [-7.47, 3.19, 43.61], [-9.46, 4.54, 43.61], [-9.46, 0.48, 41.64], [-7.47, 1.82, 41.64], [-7.47, 3.19, 39.68], [-9.46, 4.54, 39.68], [-9.46, 0.48, 37.72], [-7.47, 1.82, 37.72], [-7.46, 3.23, 35.82], [-9.48, 4.54, 35.74], [-9.45, 0.47, 33.77], [-7.47, 1.78, 33.96], [-7.47, 3.22, 32.15], [-9.32, 4.66, 31.7], [-9.45, 5.01, 54.62], [-11.44, 2.71, 54.59], [-1.47, 0.49, 53.39], [-3.47, 1.81, 53.4], [-11.45, 3.19, 51.45], [-1.48, 4.53, 51.45], [-1.48, 0.48, 49.49], [-11.45, 1.82, 49.49], [-11.45, 3.19, 47.53], [-1.48, 4.54, 47.53], [-1.48, 0.48, 45.57], [-11.45, 1.82, 45.57], [-11.45, 3.19, 43.61], [-1.48, 4.54, 43.61], [-1.48, 0.48, 41.64], [-11.45, 1.82, 41.64], [-11.45, 3.19, 39.68], [-1.48, 4.54, 39.68], [-1.48, 0.48, 37.72], [-11.45, 1.82, 37.72], [-11.48, 3.19, 35.76], [-1.48, 4.57, 35.69], [-1.48, 0.47, 33.64], [-11.45, 1.82, 33.81], [-11.31, 3.32, 31.96], [-1.46, 4.62, 31.52], [-1.48, 5.01, 54.62], [-3.46, 2.71, 54.59]], "largest_force_eV_per_A": 0.054}, "notes_on_the_results": {"warnings": ["Alone, the slab of SiGe has states deep in its gap, as a face that isn't fully reconstructed does. Its bare levels, the dipole and the work may therefore be far from a real surface's, and so may the line-up where the crystals hardly bond.", "In r²SCAN's narrower gaps the two crystals' bands overlap, so charge that passes between them may make the offsets too small."]}, "run_times": ["structure search with the learned potential PET-MAD and D3 (174 atoms): 216 s on 16 vCPUs (AMD EPYC).", "r²SCAN+rVV10 potentials and edges of a bulk crystal in our DFT code, 2 runs (2 to 6 atoms): 3 to 9 s each on 16 vCPUs (AMD EPYC).", "HSE06 band edges of a bulk crystal in our DFT code, 2 runs (2 to 6 atoms): 4 to 8 s each on 16 vCPUs (AMD EPYC).", "r²SCAN+rVV10 relaxation of a slab in our DFT code, 3 runs (78 to 174 atoms): 220 to 560 s each on 16 vCPUs (Intel Xeon).", "r²SCAN+rVV10 single point of a slab in our DFT code, 3 runs (78 to 174 atoms): 51 to 483 s each on 16 vCPUs (Intel Xeon)."]}